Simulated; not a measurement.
{"material": "F-43m GaSb(110) on Cmcm Ta₃N₅(001)", "family": "junctions of semiconductors and insulators", "design": {"substrate": "Ta3N5", "film": "GaSb", "fit": 1}, "method": "One abrupt interface between two stoichiometric slabs in vacuum, at 0 K, with the film strained to the substrate. Indices are on the axes of each space group's standard setting. Each crystal was relaxed beforehand in r²SCAN+rVV10 in VASP. The learned potential PET-MAD ranked its faces and endings, and with D3 chose the arrangement, and but for magnetic metals and some other magnets set the film's thinning and inner displacements and each slab's far face, which DFT holds as they are. r²SCAN+rVV10 in our DFT code (PAW, 480 eV, dipole correction) relaxed up to 6 Å on each side of the interface, and the same atoms of each slab alone, for up to three pairs of endings. The values are those of the pair with the highest work of separation less the cost of its two cuts, which is the potential's less what the bare slabs gain in DFT. Band edges are those of the unstrained bulk crystals in HSE06, plus any spin–orbit shift from r²SCAN in VASP, lined up by the atoms' potentials in each slab's middle, and followed to the interface along any field there.", "check_against_measurements": {"summary": "The valence offsets were compared with published measurements on 103 pairs, whatever face was measured, and the conduction offsets on 40, many of them derived from measured gaps. They were 0.91 and 0.93 eV off (root mean square). Half of the valence offsets were within 0.38 eV, but 19 missed by over 1 eV, and the worst by 3.9 eV. Sorted afterwards, those with a face that is said to be made neutral by a partly filled plane, or with a warning of a field, did no better than predicting no change, and those with a gap of over 6 eV were about 1.2 eV off. The work and the dipole are unchecked. About a fifth of the library was added after this comparison: most of its magnets, ordered alloys and semimetals, every crystal of over 24 atoms, and those with Pr, Nd or a noble gas.", "properties": {"valence offset": {"bar": "missed, with a mean error in a change of 0.92 eV, against a bar of 0.35 and 1.76 for predicting no change", "least_change_taken_as_resolved": "0.95 eV"}, "conduction offset": {"bar": "missed, with a mean error in a change of 0.70 eV, against a bar of 0.35 and 1.42 for predicting no change", "least_change_taken_as_resolved": "0.95 eV"}}}, "known_limit": "Our DFT code often warns that a k-mesh, which is shifted off Γ, lacks the crystal's symmetry. For 107 bulk crystals with that warning, the HSE06 gaps were within 0.1 eV of VASP's. Its effect on the slabs is untested.", "warnings": ["Nothing tests how far the two crystals would react in time, or whether this interface could be grown. Other faces, endings or oxygen contents can give very different values."], "substrate": {"formula": "Ta3N5", "space_group": "Cmcm", "lattice_lengths_A": [3.874, 10.24, 10.272], "face": "(001)", "cells_in_the_ending": 1, "outer_planes_before_relaxing": "TaN, N at 0.6 Å, TaN at 2.0 Å", "on_the_relaxed_bare_face": "each element's outermost atom lies at a depth of 0.0 Å for N and 0.2 Å for Ta", "hse06_gap_eV": 2.24, "r2scan_rvv10_gap_without_spin_orbit_coupling_eV": 1.58, "spin_orbit_coupling_included": true, "bare_ionisation_energy_eV": 5.39, "bare_electron_affinity_eV": 3.15}, "film": {"formula": "GaSb", "space_group": "F-43m", "lattice_lengths_A": [6.11, 6.11, 6.11], "face": "(110)", "cells_in_the_ending": 1, "outer_planes_before_relaxing": "GaSb, GaSb at 2.2 Å", "on_the_relaxed_bare_face": "each element's outermost atom lies at a depth of 0.0 Å for Sb and 0.8 Å for Ga", "note": "The lattice lengths are the unstrained crystal's, and the bare levels the strained film's.", "hse06_gap_eV": 0.61, "r2scan_rvv10_gap_without_spin_orbit_coupling_eV": 0.49, "spin_orbit_coupling_included": true, "bare_ionisation_energy_eV": 4.57, "bare_electron_affinity_eV": 3.95}, "fit": "3 cells of GaSb(110) on 4 of Ta₃N₅(001), with [1-1-2] along [100], in 79.3 Å² and 226 atoms; the film is strained by +3.5% and −3.2% in the plane and −0.1% along its normal", "values": {"valence_offset_eV": 1.2, "conduction_offset_eV": -0.42, "work_of_separation_J_per_m2": 0.68, "shortest_distance_across_A": 1.96, "interface_dipole_eV": 0.38, "alignment": "straddling (type I), with the lower conduction edge in GaSb and the higher valence edge in GaSb"}, "standard_errors": {}, "definitions": {"valence_offset_eV": "The film's valence edge less the substrate's.", "conduction_offset_eV": "The film's conduction edge less the substrate's.", "work_of_separation_J_per_m2": "The energy to part the interface into two relaxed slabs, with the film still strained.", "shortest_distance_across_A": "The shortest distance between an atom of the substrate and one of the film.", "interface_dipole_eV": "How far joining raises the film's levels against the substrate's, from where a common vacuum level puts them."}, "search": ["the learned potential PET-MAD, with D3's dispersion, relaxed 32 placings, and has a work of separation of 0.67 J/m² for this one", "Ta₃N₅ ends, before relaxing and in one cell of its face, in TaN, N at 0.6 Å, TaN at 2.0 Å", "GaSb ends, before relaxing and in one cell of its face, in GaSb, GaSb at 2.2 Å"], "other_endings": [], "bonding": "shortest distance across 1.96 Å (Ga–N, the film's atom first); contacts within 1.17 times their covalent radii and 0.7 Å of both atoms' shortest: Ga–N 1.3 per nm² at 1.96 Å, Sb–Ta 3.8 per nm² at 2.89–3.30 Å", "structure": {"cell_A": [[-7.748, 0.0, 0.0], [0.0, -10.24, 0.0], [0.0, 0.0, 64.0]], "symbols": "Ta N N Ta N N N Ta Ta N N Ta N N N Ta Ta N N Ta N N N Ta Ta N N Ta N N N Ta Ta N N Ta N N N Ta Ta N N Ta N N N Ta Ta N N Ta N N N Ta Ta N N Ta N N N Ta Ta N N Ta N N N Ta Ta N N Ta N N N Ta Ta N N Ta N N N Ta Ta N N Ta N N N Ta Ta N N Ta N N N Ta Ta N N Ta N N N Ta Ta N N Ta N N N Ta Ta N N Ta N N N Ta Ta N N Ta N N N Ta Ta N N Ta N N N Ta Ta N N Ta N N N Ta Ta N N Ta N N N Ta Ga Sb Ga Sb Ga Sb Ga Sb Ga Sb Ga Sb Ga Sb Ga Sb Ga Sb Ga Sb Ga Sb Ga Sb Ga Sb Ga Sb Ga Sb Ga Sb Ga Sb Ga Sb Ga Sb Ga Sb Ga Sb Ga Sb Ga Sb Ga Sb Ga Sb Ga Sb Ga Sb Ga Sb Ga Sb Ga Sb Ga Sb Ga Sb Ga Sb", "substrate_atoms": 160, "positions_from_the_learned_potential_A": [[-1.94, -3.66, 7.86], [-3.88, -3.1, 7.6], [-3.88, -0.3, 8.32], [-3.87, -1.88, 9.42], [-1.94, -2.61, 9.53], [-3.87, -0.46, 10.93], [-3.87, -3.13, 11.33], [-1.93, -3.74, 11.53], [-3.87, -1.37, 12.74], [-1.94, -1.96, 12.88], [-1.94, -4.64, 13.35], [-1.94, -3.1, 14.7], [-3.87, -2.43, 14.7], [-1.94, -4.64, 16.04], [-1.94, -1.96, 16.51], [-3.87, -1.37, 16.65], [-1.94, -3.75, 17.88], [-3.87, -3.16, 18.02], [-3.87, -0.48, 18.49], [-3.87, -2.02, 19.83], [-1.94, -2.69, 19.83], [-3.87, -0.48, 21.18], [-3.87, -3.16, 21.64], [-1.94, -3.75, 21.78], [-3.87, -1.37, 23.02], [-1.94, -1.96, 23.16], [-1.94, -4.64, 23.62], [-1.94, -3.1, 24.97], [-3.87, -2.43, 24.97], [-1.94, -4.64, 26.31], [-1.94, -1.96, 26.78], [-3.87, -1.37, 26.92], [-1.93, -3.76, 28.15], [-3.88, -3.14, 28.31], [-3.85, -0.47, 28.72], [-3.91, -1.97, 30.22], [-1.93, -2.65, 30.14], [-3.98, -0.4, 31.32], [-3.9, -3.21, 31.9], [-1.95, -3.71, 31.82], [-0.0, -8.78, 7.86], [-1.94, -8.22, 7.6], [-1.94, -5.42, 8.32], [-1.94, -7.0, 9.42], [-0.0, -7.73, 9.53], [-1.94, -5.58, 10.93], [-1.94, -8.25, 11.33], [-7.75, -8.86, 11.53], [-1.94, -6.49, 12.74], [0.0, -7.08, 12.88], [-7.75, -9.76, 13.35], [-7.75, -8.22, 14.7], [-1.94, -7.55, 14.7], [-7.75, -9.76, 16.04], [0.0, -7.08, 16.51], [-1.94, -6.49, 16.65], [-0.0, -8.87, 17.88], [-1.94, -8.28, 18.02], [-1.94, -5.6, 18.49], [-1.94, -7.14, 19.83], [0.0, -7.81, 19.83], [-1.94, -5.6, 21.18], [-1.94, -8.28, 21.64], [-0.0, -8.87, 21.78], [-1.94, -6.49, 23.02], [0.0, -7.08, 23.16], [-7.75, -9.76, 23.62], [-7.75, -8.22, 24.97], [-1.94, -7.55, 24.97], [-7.75, -9.76, 26.31], [0.0, -7.08, 26.78], [-1.94, -6.49, 26.92], [-7.75, -8.88, 28.15], [-1.92, -8.26, 28.36], [-1.93, -5.6, 28.75], [-1.9, -7.06, 30.29], [-7.67, -7.75, 30.26], [-1.92, -5.5, 31.41], [-1.95, -8.37, 31.96], [-7.72, -8.83, 31.97], [-5.81, -3.66, 7.86], [-0.0, -3.1, 7.6], [-0.0, -0.3, 8.32], [-0.0, -1.88, 9.42], [-5.81, -2.61, 9.53], [-7.75, -0.46, 10.93], [-0.0, -3.13, 11.33], [-5.81, -3.74, 11.53], [0.0, -1.37, 12.74], [-5.81, -1.96, 12.88], [-5.81, -4.64, 13.35], [-5.81, -3.1, 14.7], [0.0, -2.43, 14.7], [-5.81, -4.64, 16.04], [-5.81, -1.96, 16.51], [0.0, -1.37, 16.65], [-5.81, -3.75, 17.88], [0.0, -3.16, 18.02], [-0.0, -0.48, 18.49], [-0.0, -2.02, 19.83], [-5.81, -2.69, 19.83], [-0.0, -0.48, 21.18], [0.0, -3.16, 21.64], [-5.81, -3.75, 21.78], [0.0, -1.37, 23.02], [-5.81, -1.96, 23.16], [-5.81, -4.64, 23.62], [-5.81, -3.1, 24.97], [0.0, -2.43, 24.97], [-5.81, -4.64, 26.31], [-5.81, -1.96, 26.78], [0.0, -1.37, 26.92], [-5.82, -3.68, 28.12], [-0.01, -3.13, 28.31], [-7.75, -0.47, 28.75], [-7.74, -1.9, 30.28], [-5.85, -2.65, 30.12], [-7.68, -0.34, 31.45], [-0.02, -3.14, 32.01], [-5.86, -3.77, 31.85], [-3.88, -8.78, 7.86], [-5.81, -8.22, 7.6], [-5.81, -5.42, 8.32], [-5.81, -7.0, 9.42], [-3.87, -7.73, 9.53], [-5.81, -5.58, 10.93], [-5.81, -8.25, 11.33], [-3.87, -8.86, 11.53], [-5.81, -6.49, 12.74], [-3.87, -7.08, 12.88], [-3.87, -9.76, 13.35], [-3.87, -8.22, 14.7], [-5.81, -7.55, 14.7], [-3.87, -9.76, 16.04], [-3.87, -7.08, 16.51], [-5.81, -6.49, 16.65], [-3.87, -8.87, 17.88], [-5.81, -8.28, 18.02], [-5.81, -5.6, 18.49], [-5.81, -7.14, 19.83], [-3.87, -7.81, 19.83], [-5.81, -5.6, 21.18], [-5.81, -8.28, 21.64], [-3.87, -8.87, 21.78], [-5.81, -6.49, 23.02], [-3.87, -7.08, 23.16], [-3.87, -9.76, 23.62], [-3.87, -8.22, 24.97], [-5.81, -7.55, 24.97], [-3.87, -9.76, 26.31], [-3.87, -7.08, 26.78], [-5.81, -6.49, 26.92], [-3.86, -8.88, 28.14], [-5.81, -8.25, 28.29], [-5.79, -5.56, 28.73], [-5.8, -6.95, 30.11], [-3.91, -7.78, 30.16], [-5.89, -5.53, 31.37], [-5.67, -8.33, 32.49], [-3.86, -8.89, 31.8], [-5.69, -7.41, 55.61], [-5.44, -4.94, 56.4], [-6.59, -4.3, 54.07], [-1.41, -5.1, 53.95], [-2.75, -4.28, 51.81], [-5.32, -5.08, 51.84], [-6.61, -4.29, 49.67], [-6.59, -1.68, 49.67], [-2.74, -4.29, 47.51], [-5.3, -5.09, 47.51], [-6.61, -4.29, 45.35], [-6.59, -1.68, 45.35], [-2.74, -4.29, 43.19], [-5.3, -5.09, 43.19], [-6.61, -4.29, 41.04], [-6.59, -1.68, 41.04], [-2.74, -4.25, 38.92], [-5.27, -5.13, 38.93], [-6.56, -4.36, 36.78], [-6.45, -1.75, 36.8], [-2.94, -3.99, 35.04], [-5.33, -4.92, 34.54], [-0.53, -0.59, 55.61], [-0.27, -8.36, 56.4], [-1.42, -7.72, 54.07], [-3.99, -8.51, 53.95], [-5.33, -7.7, 51.81], [-0.15, -8.49, 51.84], [-1.45, -7.7, 49.67], [-1.42, -5.09, 49.67], [-5.32, -7.7, 47.51], [-0.13, -8.5, 47.51], [-1.45, -7.7, 45.35], [-1.42, -5.09, 45.35], [-5.32, -7.7, 43.19], [-0.13, -8.5, 43.19], [-1.45, -7.7, 41.04], [-1.42, -5.09, 41.04], [-5.31, -7.75, 38.8], [-0.15, -8.49, 38.89], [-1.65, -7.67, 36.84], [-1.38, -5.08, 36.81], [-5.56, -7.54, 34.27], [-0.19, -8.41, 34.84], [-3.11, -4.0, 55.61], [-2.86, -1.53, 56.4], [-4.01, -0.89, 54.07], [-6.58, -1.69, 53.95], [-0.17, -0.87, 51.81], [-2.73, -1.66, 51.84], [-4.03, -0.87, 49.67], [-4.0, -8.5, 49.67], [-0.15, -0.87, 47.51], [-2.71, -1.68, 47.51], [-4.03, -0.87, 45.35], [-4.0, -8.5, 45.35], [-0.15, -0.87, 43.19], [-2.71, -1.68, 43.19], [-4.03, -0.87, 41.04], [-4.0, -8.5, 41.04], [-0.13, -0.86, 38.88], [-2.69, -1.64, 38.86], [-3.91, -0.86, 36.62], [-4.13, -8.48, 36.51], [-0.38, -0.72, 35.12], [-2.71, -1.51, 34.26]], "relaxed_positions_A": [[-1.94, -3.66, 7.86], [-3.88, -3.1, 7.6], [-3.88, -0.3, 8.32], [-3.87, -1.88, 9.42], [-1.94, -2.61, 9.53], [-3.87, -0.46, 10.93], [-3.87, -3.13, 11.33], [-1.93, -3.74, 11.53], [-3.87, -1.37, 12.74], [-1.94, -1.96, 12.88], [-1.94, -4.64, 13.35], [-1.94, -3.1, 14.7], [-3.87, -2.43, 14.7], [-1.94, -4.64, 16.04], [-1.94, -1.96, 16.51], [-3.87, -1.37, 16.65], [-1.94, -3.75, 17.88], [-3.87, -3.16, 18.02], [-3.87, -0.48, 18.49], [-3.87, -2.02, 19.83], [-1.94, -2.69, 19.83], [-3.87, -0.48, 21.18], [-3.87, -3.16, 21.64], [-1.94, -3.75, 21.78], [-3.87, -1.37, 23.02], [-1.94, -1.96, 23.16], [-1.94, -4.64, 23.62], [-1.94, -3.1, 24.97], [-3.87, -2.43, 24.97], [-1.94, -4.64, 26.31], [-1.94, -1.96, 26.78], [-3.87, -1.37, 26.92], [-1.94, -3.74, 28.13], [-3.88, -3.15, 28.32], [-3.86, -0.47, 28.72], [-3.93, -1.95, 30.2], [-1.93, -2.65, 30.12], [-3.96, -0.39, 31.33], [-3.91, -3.18, 31.9], [-1.95, -3.69, 31.8], [-0.0, -8.78, 7.86], [-1.94, -8.22, 7.6], [-1.94, -5.42, 8.32], [-1.94, -7.0, 9.42], [-0.0, -7.73, 9.53], [-1.94, -5.58, 10.93], [-1.94, -8.25, 11.33], [-7.75, -8.86, 11.53], [-1.94, -6.49, 12.74], [0.0, -7.08, 12.88], [-7.75, -9.76, 13.35], [-7.75, -8.22, 14.7], [-1.94, -7.55, 14.7], [-7.75, -9.76, 16.04], [0.0, -7.08, 16.51], [-1.94, -6.49, 16.65], [0.0, -8.87, 17.88], [-1.94, -8.28, 18.02], [-1.94, -5.6, 18.49], [-1.94, -7.14, 19.83], [0.0, -7.81, 19.83], [-1.94, -5.6, 21.18], [-1.94, -8.28, 21.64], [0.0, -8.87, 21.78], [-1.94, -6.49, 23.02], [0.0, -7.08, 23.16], [-7.75, -9.76, 23.62], [-7.75, -8.22, 24.97], [-1.94, -7.55, 24.97], [-7.75, -9.76, 26.31], [0.0, -7.08, 26.78], [-1.94, -6.49, 26.92], [-7.74, -8.86, 28.14], [-1.93, -8.27, 28.36], [-1.94, -5.6, 28.75], [-1.91, -7.02, 30.24], [-7.68, -7.74, 30.22], [-1.93, -5.5, 31.44], [-1.95, -8.36, 31.93], [-7.75, -8.82, 31.93], [-5.81, -3.66, 7.86], [-0.0, -3.1, 7.6], [-0.0, -0.3, 8.32], [-0.0, -1.88, 9.42], [-5.81, -2.61, 9.53], [-7.75, -0.46, 10.93], [-0.0, -3.13, 11.33], [-5.81, -3.74, 11.53], [0.0, -1.37, 12.74], [-5.81, -1.96, 12.88], [-5.81, -4.64, 13.35], [-5.81, -3.1, 14.7], [0.0, -2.43, 14.7], [-5.81, -4.64, 16.04], [-5.81, -1.96, 16.51], [0.0, -1.37, 16.65], [-5.81, -3.75, 17.88], [0.0, -3.16, 18.02], [0.0, -0.48, 18.49], [0.0, -2.02, 19.83], [-5.81, -2.69, 19.83], [0.0, -0.48, 21.18], [0.0, -3.16, 21.64], [-5.81, -3.75, 21.78], [0.0, -1.37, 23.02], [-5.81, -1.96, 23.16], [-5.81, -4.64, 23.62], [-5.81, -3.1, 24.97], [0.0, -2.43, 24.97], [-5.81, -4.64, 26.31], [-5.81, -1.96, 26.78], [0.0, -1.37, 26.92], [-5.83, -3.68, 28.11], [-0.01, -3.14, 28.31], [-7.75, -0.47, 28.75], [-7.74, -1.88, 30.24], [-5.85, -2.65, 30.12], [-7.7, -0.35, 31.47], [-0.02, -3.13, 32.0], [-5.86, -3.75, 31.87], [-3.88, -8.78, 7.86], [-5.81, -8.22, 7.6], [-5.81, -5.42, 8.32], [-5.81, -7.0, 9.42], [-3.87, -7.73, 9.53], [-5.81, -5.58, 10.93], [-5.81, -8.25, 11.33], [-3.87, -8.86, 11.53], [-5.81, -6.49, 12.74], [-3.87, -7.08, 12.88], [-3.87, -9.76, 13.35], [-3.87, -8.22, 14.7], [-5.81, -7.55, 14.7], [-3.87, -9.76, 16.04], [-3.87, -7.08, 16.51], [-5.81, -6.49, 16.65], [-3.87, -8.87, 17.88], [-5.81, -8.28, 18.02], [-5.81, -5.6, 18.49], [-5.81, -7.14, 19.83], [-3.87, -7.81, 19.83], [-5.81, -5.6, 21.18], [-5.81, -8.28, 21.64], [-3.87, -8.87, 21.78], [-5.81, -6.49, 23.02], [-3.87, -7.08, 23.16], [-3.87, -9.76, 23.62], [-3.87, -8.22, 24.97], [-5.81, -7.55, 24.97], [-3.87, -9.76, 26.31], [-3.87, -7.08, 26.78], [-5.81, -6.49, 26.92], [-3.86, -8.87, 28.13], [-5.81, -8.26, 28.3], [-5.81, -5.56, 28.73], [-5.81, -6.92, 30.11], [-3.92, -7.75, 30.16], [-5.89, -5.53, 31.42], [-5.7, -8.32, 32.46], [-3.86, -8.87, 31.8], [-5.67, -7.47, 55.58], [-5.42, -5.0, 56.37], [-6.57, -4.36, 54.04], [-1.39, -5.15, 53.92], [-2.73, -4.34, 51.78], [-5.29, -5.13, 51.81], [-6.59, -4.34, 49.64], [-6.57, -1.73, 49.64], [-2.72, -4.34, 47.48], [-5.27, -5.14, 47.48], [-6.59, -4.34, 45.32], [-6.57, -1.73, 45.32], [-2.72, -4.34, 43.16], [-5.27, -5.14, 43.16], [-6.59, -4.34, 41.0], [-6.57, -1.73, 41.0], [-2.73, -4.29, 38.89], [-5.25, -5.19, 38.89], [-6.55, -4.38, 36.76], [-6.41, -1.78, 36.77], [-2.94, -4.03, 35.06], [-5.33, -4.92, 34.51], [-0.51, -0.64, 55.58], [-0.25, -8.41, 56.37], [-1.4, -7.77, 54.04], [-3.97, -8.56, 53.92], [-5.31, -7.75, 51.78], [-0.13, -8.54, 51.81], [-1.42, -7.75, 49.64], [-1.4, -5.14, 49.64], [-5.3, -7.75, 47.48], [-0.11, -8.56, 47.48], [-1.42, -7.75, 45.32], [-1.4, -5.14, 45.32], [-5.3, -7.75, 43.16], [-0.11, -8.56, 43.16], [-1.42, -7.75, 41.0], [-1.4, -5.14, 41.0], [-5.28, -7.81, 38.77], [-0.13, -8.53, 38.86], [-1.63, -7.73, 36.83], [-1.36, -5.13, 36.79], [-5.57, -7.55, 34.25], [-0.2, -8.45, 34.79], [-3.09, -4.05, 55.58], [-2.83, -1.58, 56.37], [-3.98, -0.94, 54.04], [-6.55, -1.74, 53.92], [-0.15, -0.92, 51.78], [-2.71, -1.72, 51.81], [-4.01, -0.93, 49.64], [-3.98, -8.56, 49.64], [-0.13, -0.93, 47.48], [-2.69, -1.73, 47.48], [-4.01, -0.93, 45.32], [-3.98, -8.56, 45.32], [-0.13, -0.93, 43.16], [-2.69, -1.73, 43.16], [-4.01, -0.93, 41.0], [-3.98, -8.56, 41.0], [-0.1, -0.9, 38.85], [-2.67, -1.68, 38.84], [-3.87, -0.91, 36.6], [-4.11, -8.52, 36.45], [-0.33, -0.77, 35.08], [-2.67, -1.55, 34.22]], "largest_force_eV_per_A": 0.028}, "run_times": ["structure search with the learned potential PET-MAD and D3 (226 atoms): 405 s on 16 vCPUs (AMD EPYC).", "r²SCAN+rVV10 potentials and edges of a bulk crystal in our DFT code, 2 runs (2 to 16 atoms): 4 to 6 s each on 16 vCPUs (AMD EPYC).", "HSE06 band edges of a bulk crystal in our DFT code, 2 runs (2 to 16 atoms): 8 to 13 s each on 16 vCPUs (AMD EPYC).", "r²SCAN+rVV10 relaxation of a slab in our DFT code, 3 runs (66 to 226 atoms): 87 to 1,387 s each on 16 vCPUs (AMD EPYC, Intel Xeon).", "r²SCAN+rVV10 single point of a slab in our DFT code, 3 runs (66 to 226 atoms): 47 to 597 s each on 16 vCPUs (AMD EPYC)."]}